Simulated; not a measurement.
{"formula": "SrSe2F10", "space_group": "C2/c", "property": "orbital make-up of the electronic states", "method": {"name": "r²SCAN+rVV10, with Löwdin's projections of the states", "program": "our DFT code", "known_error": "In our tests on 61 crystals, our DFT code and VASP agreed within 0.05 eV on a centre and 1 point on a share nine times in ten, but another choice of orbitals often changes a share by 10 to 60% of itself, and typically moves a centre by 0.1 eV, or by 0.3 for an early metal's d and 0.7 for a metal's p."}, "notes": ["Our DFT code projects the states on free atoms' orbitals, made orthogonal by Löwdin's method, and our own script averages over energy, so counts and shares are approximate.", "A shell's centre is the mean energy of the middle 80% of its filled states, over all its element's atoms, and its marks are the means around their 10% and 90% points. Its count includes its share of the bonds, so a formally empty shell has one too.", "What a shell has below the lowest energy that is counted, as in the 2s bands of N, O and F, is left out, so its count can be short.", "Energies are from the valence-band top, and states are counted down to −12 eV. A shell may have gaps between its marks, so its centre is a mean and needn't be a level. Weight in a distant band can pull a mark far out, and the centre too.", "The shares of the highest filled and the lowest empty state are means over any states that are degenerate with them. Those within 0.3 eV can differ, since a flatter band nearby can outweigh that state.", "The rest of the states lies in shells that aren't named, such as most elements' outer s, or in no orbital, as between the atoms. Most metals' empty p shells aren't projected on, so their neighbours' counts and shares take in part of that weight.", "The empty d shell of Sr is projected on for the shares, and not for the counts.", "The d shell of Sr is wide enough to take in part of the neighbours' states, so its weight in the filled states can be too high.", "These states are calculated without spin–orbit coupling, which would split Se 4p.", "The remaining notes are on the crystal's structure and ground state.", "The gap of a halide in r²SCAN+rVV10 is typically 25 to 35% too narrow, by our tests."], "values": {"filled_shells": {"Se 4p": {"electrons_per_atom": 1.7, "centre_eV": -5.43, "lower_mark_eV": -6.4, "upper_mark_eV": -1.0}, "F 2p": {"electrons_per_atom": 5.5, "centre_eV": -2.85, "lower_mark_eV": -5.8, "upper_mark_eV": -1.3}}, "shares_within_0.3_eV_of_the_valence_band_top_percent": {"F 2p": 69, "Se 4p": 11, "Sr 4d": 1, "the rest": 19}, "shares_within_0.3_eV_of_the_conduction_band_bottom_percent": {"Se 4p": 54, "F 2p": 28, "Sr 4d": 2, "the rest": 15}, "shares_of_the_highest_filled_state_percent": {"F 2p": 70, "Se 4p": 11, "the rest": 19}, "shares_of_the_lowest_empty_state_percent": {"Se 4p": 54, "F 2p": 27, "Sr 4d": 3, "the rest": 16}}, "structure": {"cell": {"a": 16.661, "b": 4.523, "c": 9.712, "beta": 112.51}, "sites": [["Sr", "4e", 0, 0.0637, 0.25], ["Se", "8f", 0.1533, 0.4407, 0.5654], ["F", "8f", 0.0574, 0.2486, 0.5477], ["F", "8f", 0.0719, 0.4187, 0.8693], ["F", "8f", 0.1092, 0.2809, 0.1559], ["F", "8f", 0.1661, 0.108, 0.462], ["F", "8f", 0.1996, 0.2537, 0.7385]], "relaxed_in": "r²SCAN+rVV10", "starting_structure": "a guess, made by putting other elements into a known structure and scaling its cell"}, "ground_state": {"method": "r²SCAN+rVV10", "program": "our DFT code", "energy_above_hull_meV_per_atom": 0, "magnetic_order": "none"}, "run_times": {"this_property": ["Our DFT code, r²SCAN+rVV10 single point with density of states, 2 runs (26 atoms, 108 k-points, 1,183-point k-mesh for the density of states): 78 to 89 s each on 16 vCPUs (AMD EPYC).", "Of these, the runs added for the analysis of the shells (methods run: r²SCAN+rVV10) used 21 vCPU-minutes.", "Of these, the runs added for the analysis of the band edges (methods run: r²SCAN+rVV10) used 24 vCPU-minutes.", "A calculation may also rest on runs that weren't added for it."]}}